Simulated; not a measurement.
{"solid": "MoO2Br2", "about": "A crystal that was tested as a rival to conductors in their atomic layer deposition. It may be unstable, or no solid at these temperatures. It was relaxed from a database's structure, with no shaking. No other forms were searched, so this needn't be the lowest or the usual one.", "method": "Plane-wave PAW DFT, with no Hubbard U or spin–orbit coupling. rev-vdW-DF2 made the structures, and the other functionals are single points on those. Each energy had a search for lower electronic states, and is extrapolated to no smearing. optB88-vdW is close kin to rev-vdW-DF2, so their agreement shows little, and RPBE has no dispersion, which leaves layered and molecular crystals strained or unbound. Every functional's thermal terms come from rev-vdW-DF2's harmonic phonons (by phonopy), at a fixed volume, with no electronic, magnetic or configurational entropy. Melting, sublimation and other changes of phase are ignored.", "lab_check": "This sort of solid hasn't been checked against measurements here.", "formation_in_eV_an_atom": {"from": "solid Mo and O₂ as an ideal gas at 1 bar and Br₂ as an ideal gas at 1 bar", "static_energy": {"rev-vdW-DF2": -1.487, "r²SCAN+rVV10": -1.546, "optB88-vdW": -1.573, "RPBE": -1.234}, "agreement_on_that": "The methods agree on the sign, and range over 0.34 eV an atom, or 23% of their mean.", "enthalpy_at_298_K": {"rev-vdW-DF2": -1.47, "r²SCAN+rVV10": -1.529, "optB88-vdW": -1.556, "RPBE": -1.218}, "free_energy_at_200_°C": {"rev-vdW-DF2": -1.152, "r²SCAN+rVV10": -1.211, "optB88-vdW": -1.238, "RPBE": -0.899}, "free_energy_at_300_°C": {"rev-vdW-DF2": -1.086, "r²SCAN+rVV10": -1.145, "optB88-vdW": -1.173, "RPBE": -0.834}, "free_energy_at_400_°C": {"rev-vdW-DF2": -1.022, "r²SCAN+rVV10": -1.081, "optB88-vdW": -1.108, "RPBE": -0.77}}, "in_rev-vdW-DF2": {"space_group": "Cc (9)", "volume_in_Å³_an_atom": 22.81, "shortest_distances_in_Å": {"Br–Mo": 2.471, "Br–O": 3.009, "Mo–O": 1.738, "O–O": 2.708}, "structure": {"cell": {"a_Å": 3.919, "b_Å": 7.658, "c_Å": 8.075, "alpha": 103.574, "beta": 104.044, "gamma": 90.0}, "fractional_positions": "Mo 0.9326 0.5049 0.9991; Mo 0.0666 0.0049 0.9991; Br 0.1418 0.1240 0.3187; Br 0.1769 0.6240 0.3187; Br 0.8225 0.9658 0.6795; Br 0.8570 0.4658 0.6795; O 0.5085 0.0231 0.9991; O 0.4906 0.5231 0.9991; O 0.9898 0.2768 0.9991; O 0.0093 0.7768 0.9991"}, "phonons": {"atoms_in_the_supercell": 30, "highest_in_cm⁻¹_with_no_LO–TO_splitting": 976, "zero_point_energy_in_eV_an_atom": 0.05, "entropy_at_298_K_in_J/K_a_mole_of_formula_units": 153.5}}, "Kohn–Sham_gap_in_eV_on_the_k-mesh,_which_can_miss_the_band_edges_or_a_crossing": {"rev-vdW-DF2": 1.13, "r²SCAN+rVV10": 1.35, "optB88-vdW": 1.14, "RPBE": 1.2}, "doubts": ["Some of these results are doubtful; see the notes after them."], "notes_on_the_results": {"doubts": ["1.5% of its modes are imaginary, down to 110i cm⁻¹, so either this structure would distort or the supercell or its k-mesh is too small. They count as 50 cm⁻¹, which makes its entropy doubtful."]}, "run_times": ["rev-vdW-DF2 relaxation of a crystal (10 atoms): 23 s on 16 vCPUs (AMD EPYC).", "rev-vdW-DF2 single point, with a search for lower electronic states (10 atoms): 22 s on 16 vCPUs (AMD EPYC).", "r²SCAN+rVV10 single point, with a search for lower electronic states (10 atoms): 40 s on 16 vCPUs (AMD EPYC).", "optB88-vdW single point, with a search for lower electronic states (10 atoms): 19 s on 16 vCPUs (AMD EPYC).", "RPBE single point, with a search for lower electronic states (10 atoms): 33 s on 16 vCPUs (Intel Xeon).", "rev-vdW-DF2 forces for phonopy's finite displacements, in the DFT code (30 atoms): 189 s on 16 vCPUs (AMD EPYC)."]}